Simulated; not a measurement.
{"film": "amorphous Ga₂O₃", "defect": "an oxygen vacancy", "series": "Oxygen vacancies in amorphous Ga₂O₃, from site to site", "method": "Plane-wave PAW DFT in our DFT code, at the one k-point (¼, ¼, ¼) and at the film's own fixed lattice. r²SCAN found the structures, with the middle of a smooth cutoff at 330 eV in the searches and then at 540 eV. HSE06, DD-PBE0 and HISS are single points at those structures, at 510 eV. DD-PBE0 has 1/ε∞ = 0.307 of exact exchange, by the film's calculated ε∞, and HISS is a double range-separated hybrid. An even number of electrons was relaxed without spin, and then tested for a lower magnetic state in r²SCAN, but in the hybrids only at saddles with a narrow gap. \"HSE06, relaxed\" is no single point, but has each structure converged again in HSE06. At each charge DFT relaxed starting structures about the site, and for a full shell that stayed there a learned potential proposed more. The lowest form at the site was taken, which needn't be the lowest in the cell. Where hops were searched, it then settled, step by step, into any lower minimum that it reaches with its electrons kept, either over less than 0.2 eV or, if that minimum is no hop away, by a way no higher than its lowest hop. Values are for the settled form unless they say otherwise. A vacancy lies at that O site of the perfect film which is left over when all O are matched to those by the least movement, so it can move while trapped electrons stay on some of the same metals. An ionised one often settles at another site, and its main level then includes that move. Annealing, which wasn't done, would let an ionised one find lower sites and the glass close up further about it, and so raise its levels. A hop moves an O or H by over 1.5 Å to another site, or changes what an H is bonded to. It keeps any trapped electrons at every minimum and saddle on its way, and in r²SCAN has a barrier back of at least 0.15 eV. Its barrier is r²SCAN's highest saddle over the start, with no zero-point energy or correction for images. Where it has several, those within 0.1 eV of that one were tested too, and some lower ones, as where its prefactor is large. Its rate adds the waiting time over any of them that lengthens the wait by a quarter or more in some method. An untested one may still be the slowest. A rate is along that one way, and counts no time in any minimum but the start. A hop's end may fall further. A single hop may be undone, so these aren't the activation energies of diffusion. Climbing-image nudged elastic bands (NEBs) ran towards the likeliest neighbouring minima. A saddle was sought at each hump, and any that converged was relaxed down both sides, until saddles, or NEBs with no hump, joined the two ends, or a few rounds had run. The lowest hops found are given, with each sort of end in turn. Rates are from harmonic transition-state theory with quantum modes and no thermal expansion, times Skodje and Truhlar's tunnelling factor for a parabolic barrier. A prefactor is one saddle's rate divided by exp(−barrier/kT), so it includes the zero-point energy, which the barrier leaves out. Every method's rate has r²SCAN's prefactor, in which any other mode within 15 cm⁻¹ of zero counts as 15. The modes are the whole cell's, at the lower cutoff. Structures and charges are r²SCAN's. In, Ga and Zn count as bonded to O within 2.65, 2.35 and 2.5 Å, and to H within 2.45, 2.2 and 2.25. A bond to O is broken or made if it passes that by 0.15 Å on both sides. Coordinates are in Å from the O, the vacant site, the H or the middle of two H.", "film's_making": "The film is modelled by 8 cubic, periodic and stoichiometric cells of 180 atoms, with no surface and no hydrogen of their own. A learned potential cooled each from a melt, at 10 K/ps from 1,900 to 700 K, at no pressure. r²SCAN relaxed the cells to zero pressure, though a cube keeps a shear stress of about 1 GPa, and aged them: it put a vacancy (neutral, and +2) or a proton at each O, or a hydride beside each metal atom, relaxed, undid that and relaxed again, and kept any form that was over 0.04 eV lower with no O–O or metal–metal bond. A wider search can still find lower ones. A sputtered or ALD film isn't made so, and its structure may differ.", "known_errors": "At 34 sites r²SCAN's search was repeated with twice the effort and another seed. Of their 50 lowest barriers, 37 stayed within 0.05 eV. The rest moved by a median of 24%, and three several-fold, mostly as the defect began in another form. At the full cutoff and with opposite finite differences, 12 hops' r²SCAN prefactors moved by 0.08 of a decade (root mean square; 20%), but the harmonic approximation itself wasn't tested. Converged again in cells eight times as large, in r²SCAN at the lower cutoff, 61 barriers moved by 0.10 eV (root mean square; 12% of their mean), and most where the defect rearranges the film widely. Nine more had saddles whose filled level lay over r²SCAN's conduction edge or within 0.3 eV of it, and at least four of those ionised. Even with their electrons kept at the defect, the nine fell by 25% on average (17% in HSE06 at those structures), and two by over 75%. At the same structures, 31 r²SCAN barriers differed in VASP by 0.05 eV (root mean square; 6%). Against the RPA at the same structures, 36 barriers of defects with H were on average 12% lower in r²SCAN, and 7 to 8% in HSE06 and DD-PBE0, while HISS's scattered by 12%. For 24 of bare vacancies, the root mean square difference was 5% in HSE06 and DD-PBE0, 10% in r²SCAN and 14% in HISS. ", "lab_check": "We found no measured barrier or rate that is known to be this defect's, so these values are unchecked. Models of films' anneals and transistors' drift that were built on like calculations have missed their tests against measurements.", "cell": {"atoms": "Ga72 O108", "side_Å": 12.95, "film's_density_g/cm³": 5.26}, "site": "cell 1, site 178 (Ga3), an O that was chosen at random, apart from its cell's others", "charges": [{"charge": "+2", "start": {"vacant_O_site_in_the_perfect_film,_which_isn't_the_chosen_one": {"its_metals_(and_how_many_O_each_has)": "Ga at 1.90 Å (5 O), Ga at 1.93 Å (5 O), Ga at 2.00 Å (5 O)", "Bader_charge_e": -1.31, "electron's_potential_energy_over_the_mean_at_O_eV": 0.34}}, "search": "19 relaxations at neighbouring places, 31 NEBs and 38 saddles", "hops": [{"hop": "the vacancy moves", "saddles_on_the_way": 2, "at_the_highest": "a rearrangement on the way", "film's_change": {"furthest_move": "O by 1.52 Å", "move_over_0.5_Å": "6 O and 4 Ga", "bonds_broken": "4 Ga–O", "bonds_made": "7 Ga–O"}, "saddle": {"its_unstable_mode_moves_most": "Ga", "moving_O's_metals": "Ga at 1.79 Å (4 O), Ga at 1.80 Å (4 O)", "atoms_within_3.5_Å_of_the_moving_O_xyz": "O 0.00 0.00 0.00; Ga 0.44 -1.48 -0.91; Ga 0.48 0.59 1.64; Ga -1.93 1.31 -1.01; O 1.08 2.24 1.11; O -0.71 2.60 -0.91; O 0.25 -0.94 -2.69; Ga 1.18 2.53 -0.82; O -0.37 -2.96 -0.22; O -1.03 0.98 2.68; O -2.92 1.08 0.50; O 2.33 1.20 -1.76; O -2.57 -0.01 -2.08; O 1.98 -2.52 -0.86", "imaginary_wavenumber_cm⁻¹": 109}, "end": {"metals_about_the_emptied_site": "Ga3"}, "end_over_the_start_eV": {"r²SCAN": 0.08, "HSE06": 0.1, "DD-PBE0": 0.15, "HISS": 0.17, "HSE06, relaxed": 0.1}, "barrier_eV": {"r²SCAN": 0.4, "HSE06": 0.45, "DD-PBE0": 0.46, "HISS": 0.48, "HSE06, relaxed": 0.45}, "barrier's_range_across_methods": {"eV": 0.08, "percent_of_their_mean": 18}, "repeats": [{"method": "r²SCAN in VASP 6.6.1, with its usual PAW potentials (In_d, Ga_d, Zn, O and H), at 600 eV and at the same k-point and structures. Where a filled level lies within 0.5 eV of the conduction edge, the lower of a singlet and a triplet is taken. A charged cell's PBEsol start warns of BRMIX, as it begins from neutral atoms.", "barrier_eV": 0.41}], "zero-point_change_eV": -0.01, "other_saddles_that_slow_it": [{"over_r²SCAN's_highest_eV": {"r²SCAN": -0.03, "HSE06": -0.05, "DD-PBE0": -0.03, "HISS": -0.01}, "imaginary_wavenumber_cm⁻¹": 95, "zero-point_change_eV": -0.03, "prefactor_THz": {"100 °C": 7.6, "250 °C": 7.0, "400 °C": 6.8}}], "rates": {"100 °C": {"prefactor_THz": 4.7, "log10_of_the_rate_per_second": {"r²SCAN": 7.1, "HSE06": 6.6, "DD-PBE0": 6.4, "HISS": 6.0, "HSE06, relaxed": 6.6}, "range_in_decades": 1.1}, "250 °C": {"prefactor_THz": 4.6, "log10_of_the_rate_per_second": {"r²SCAN": 8.7, "HSE06": 8.3, "DD-PBE0": 8.1, "HISS": 7.8, "HSE06, relaxed": 8.3}, "range_in_decades": 0.8}, "400 °C": {"prefactor_THz": 4.5, "log10_of_the_rate_per_second": {"r²SCAN": 9.5, "HSE06": 9.2, "DD-PBE0": 9.1, "HISS": 8.8, "HSE06, relaxed": 9.2}, "range_in_decades": 0.6}}, "notes": ["Its rates count the other saddle given too, while the barrier and the prefactor beside them are those of r²SCAN's highest alone. A height over it is from single points at both saddles, as the search left them, with spin tested only at a narrow gap. Relaxed HSE06 takes HSE06's."]}, {"hop": "the vacancy moves", "saddles_on_the_way": 1, "film's_change": {"furthest_move": "O by 1.91 Å", "move_over_0.5_Å": "4 O and 3 Ga", "bonds_broken": "4 Ga–O", "bonds_made": "7 Ga–O"}, "saddle": {"its_unstable_mode_moves_most": "O", "moving_O's_metals": "Ga at 1.81 Å (4 O), Ga at 1.82 Å (4 O)", "atoms_within_3.5_Å_of_the_moving_O_xyz": "O 0.00 0.00 0.00; Ga -1.20 -0.89 -1.01; Ga -0.63 1.67 0.32; Ga -0.98 -0.23 2.38; O 0.17 -1.71 1.97; O -0.72 0.09 -2.60; O -1.93 1.13 1.52; O -0.69 -2.65 -0.95; Ga 2.90 -0.03 -0.30; O 2.55 -0.04 1.50; O -0.68 2.63 -1.25; O 0.48 2.61 1.48; O 2.42 1.74 -0.80; Ga 1.03 -0.35 -2.96; O 2.48 -0.88 -1.89; Ga 2.01 -1.86 1.82; O -3.06 -1.04 -1.12", "imaginary_wavenumber_cm⁻¹": 102}, "end": {"metals_about_the_emptied_site": "Ga3"}, "end_over_the_start_eV": {"r²SCAN": 0.74, "HSE06": 0.83, "DD-PBE0": 0.91, "HISS": 1.04, "HSE06, relaxed": 0.82}, "barrier_eV": {"r²SCAN": 1.33, "HSE06": 1.45, "DD-PBE0": 1.57, "HISS": 1.72, "HSE06, relaxed": 1.45}, "barrier's_range_across_methods": {"eV": 0.39, "percent_of_their_mean": 26}, "zero-point_change_eV": -0.09, "rates": {"100 °C": {"prefactor_THz": 940.0, "log10_of_the_rate_per_second": {"r²SCAN": -3.0, "HSE06": -4.6, "DD-PBE0": -6.2, "HISS": -8.3, "HSE06, relaxed": -4.6}, "range_in_decades": 5.3}, "250 °C": {"prefactor_THz": 670.0, "log10_of_the_rate_per_second": {"r²SCAN": 2.0, "HSE06": 0.9, "DD-PBE0": -0.3, "HISS": -1.8, "HSE06, relaxed": 0.9}, "range_in_decades": 3.8}, "400 °C": {"prefactor_THz": 580.0, "log10_of_the_rate_per_second": {"r²SCAN": 4.8, "HSE06": 3.9, "DD-PBE0": 3.0, "HISS": 1.9, "HSE06, relaxed": 3.9}, "range_in_decades": 2.9}}}, {"hop": "the vacancy moves", "saddles_on_the_way": 3, "at_the_highest": "a rearrangement on the way", "film's_change": {"furthest_move": "O by 2.89 Å", "move_over_0.5_Å": "3 O and 4 Ga", "bonds_broken": "5 Ga–O", "bonds_made": "7 Ga–O"}, "saddle": {"its_unstable_mode_moves_most": "Ga", "moving_O's_metals": "Ga at 1.89 Å (5 O), Ga at 1.89 Å (4 O)", "atoms_within_3.5_Å_of_the_moving_O_xyz": "O 0.00 0.00 0.00; Ga 0.59 -1.63 0.75; Ga 1.24 0.98 1.04; Ga -2.36 0.89 0.42; O 0.92 -0.41 2.37; O -1.87 0.47 2.19; O 0.97 -2.90 -0.71; O 1.15 -0.76 -2.85; O 0.43 2.16 2.27; O 2.50 -1.74 0.91; O -2.00 2.60 -0.12; O 2.93 1.57 0.60; O -1.33 -2.27 -2.17; O -3.19 0.31 -1.17; Ga -0.33 0.78 3.32; O -0.89 1.60 -2.98", "imaginary_wavenumber_cm⁻¹": 73}, "end": {"metals_about_the_emptied_site": "Ga3"}, "end_over_the_start_eV": {"r²SCAN": 0.16, "HSE06": 0.22, "DD-PBE0": 0.29, "HISS": 0.38, "HSE06, relaxed": 0.22}, "barrier_eV": {"r²SCAN": 1.56, "HSE06": 1.64, "DD-PBE0": 1.76, "HISS": 1.93, "HSE06, relaxed": 1.64}, "barrier's_range_across_methods": {"eV": 0.37, "percent_of_their_mean": 22}, "zero-point_change_eV": -0.08, "rates": {"100 °C": {"prefactor_THz": 110.0, "log10_of_the_rate_per_second": {"r²SCAN": -7.0, "HSE06": -8.1, "DD-PBE0": -9.7, "HISS": -12.0, "HSE06, relaxed": -8.1}, "range_in_decades": 5.0}, "250 °C": {"prefactor_THz": 78.0, "log10_of_the_rate_per_second": {"r²SCAN": -1.1, "HSE06": -1.9, "DD-PBE0": -3.0, "HISS": -4.7, "HSE06, relaxed": -1.9}, "range_in_decades": 3.6}, "400 °C": {"prefactor_THz": 67.0, "log10_of_the_rate_per_second": {"r²SCAN": 2.2, "HSE06": 1.5, "DD-PBE0": 0.7, "HISS": -0.6, "HSE06, relaxed": 1.5}, "range_in_decades": 2.8}}}]}, {"charge": "0", "start": {"vacant_O_site_in_the_perfect_film": {"its_metals_(and_how_many_O_each_has)": "Ga at 1.85 Å (5 O), Ga at 1.85 Å (4 O), Ga at 1.92 Å (5 O)", "Bader_charge_e": -1.32, "electron's_potential_energy_over_the_mean_at_O_eV": 0.07}, "trapped_electrons": {"of_the_highest_filled_level": "Ga with 3 O has 19% (and gains 0.69 e), Ga with 4 O has 14% (and gains 0.51 e)", "closest_of_those_metals": "Ga–Ga at 2.60 Å, against 3.35 in the perfect film"}}, "search": "13 relaxations at neighbouring places, 14 NEBs and 16 saddles", "ionising": "It can give electrons to the conduction band. In r²SCAN the lowest such way found has its top 1.35 eV over the start. That is only an upper bound, and has no rate, since the band lies well over its true edge at this k-point. That way is lower than any hop that was found at this charge, so in r²SCAN it would probably ionise first.", "hops": [{"hop": "the vacancy moves", "saddles_on_the_way": 1, "film's_change": {"furthest_move": "O by 2.64 Å", "move_over_0.5_Å": "3 O and 1 Ga", "bonds_broken": "2 Ga–O", "bonds_made": "3 Ga–O"}, "saddle": {"its_unstable_mode_moves_most": "O", "moving_O's_metals": "Ga at 1.88 Å (4 O), Ga at 1.96 Å (4 O), Ga at 1.99 Å (4 O)", "atoms_within_3.5_Å_of_the_moving_O_xyz": "O 0.00 0.00 0.00; Ga 0.76 -1.19 1.25; Ga 1.34 0.53 -1.32; Ga -1.57 1.09 0.57; O 2.26 1.56 -0.06; O -2.71 0.20 -0.60; O -0.79 2.75 0.76; Ga 0.45 -1.78 -2.46; O 1.83 -2.47 0.41; O -0.33 -2.64 1.66; Ga 1.10 2.83 0.85; O 2.31 -0.94 -2.04; Ga -2.37 -0.45 -2.30; O 1.06 1.66 -2.77; O 1.88 -0.80 2.72", "imaginary_wavenumber_cm⁻¹": 250}, "end": {"trapped_electrons": {"of_the_highest_filled_level": "Ga with 3 O has 22% (and gains 0.68 e), Ga with 3 O has 18% (and gains 0.52 e)", "closest_of_those_metals": "Ga–Ga at 2.44 Å, against 2.77 in the perfect film"}, "metals_about_the_emptied_site": "Ga3"}, "end_over_the_start_eV": {"r²SCAN": -0.04, "HSE06": 0.0, "DD-PBE0": -0.02, "HISS": -0.03, "HSE06, relaxed": 0.0}, "barrier_eV": {"r²SCAN": 1.59, "HSE06": 1.9, "DD-PBE0": 2.08, "HISS": 2.35, "HSE06, relaxed": 1.86}, "barrier's_range_across_methods": {"eV": 0.76, "percent_of_their_mean": 39}, "zero-point_change_eV": -0.11, "rates": {"100 °C": {"prefactor_THz": 2000.0, "log10_of_the_rate_per_second": {"HSE06": -10.4, "DD-PBE0": -12.8, "HISS": -16.5, "HSE06, relaxed": -9.8}, "range_in_decades": 6.7}, "250 °C": {"prefactor_THz": 1400.0, "log10_of_the_rate_per_second": {"HSE06": -3.2, "DD-PBE0": -4.9, "HISS": -7.5, "HSE06, relaxed": -2.8}, "range_in_decades": 4.8}, "400 °C": {"prefactor_THz": 1100.0, "log10_of_the_rate_per_second": {"HSE06": 0.8, "DD-PBE0": -0.5, "HISS": -2.6, "HSE06, relaxed": 1.1}, "range_in_decades": 3.7}}, "notes": ["At the saddle, in r²SCAN, the highest filled level lies over the conduction edge or within 0.3 eV of it, so in a larger cell the band may take its electrons.", "At the saddle, in HSE06, DD-PBE0, HISS and relaxed HSE06, two electrons are unpaired, though the structure was found without spin.", "Its prefactor is unusually large, as the modes are much softer at the saddle. The harmonic rate may be too high."]}]}], "note_on_the_runs": "A run of rough relaxations has up to four, with the time of all and the steps of the longest.", "run_times": ["rough r²SCAN relaxations of a search, in our DFT code, 11 runs (179 atoms): 7 to 35 s each on one H200.", "rough r²SCAN bands, with their saddles and descents, in our DFT code, 45 runs (179 atoms): 13 to 67 s each on one H200.", "r²SCAN saddle search and single point, in our DFT code, 5 runs (179 atoms): 12 to 29 s each on one H200.", "single points in HSE06, DD-PBE0, HISS, with the search for lower states, in our DFT code, 8 runs (179 atoms): 36 to 181 s each on one H200.", "HSE06 saddle search and single point, in our DFT code, 4 runs (179 atoms): 24 to 102 s each on one H200.", "r²SCAN relaxation and single point, in our DFT code, 4 runs (179 atoms): 11 to 14 s each on one H200.", "HSE06 relaxation and single point, in our DFT code, 4 runs (179 atoms): 20 to 24 s each on one H200.", "the whole cell's rough r²SCAN force constants, by finite differences, in our DFT code, 6 runs (179 atoms): 169 to 197 s each on one H200.", "the whole cell's rough r²SCAN force constants, by finite differences, in our DFT code, 2 runs (179 atoms): 201 to 223 s each on one H100.", "single points in r²SCAN, HSE06, DD-PBE0, HISS, with the search for lower states, in our DFT code, 4 runs (179 atoms): 39 to 55 s each on one H100."]}